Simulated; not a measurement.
{"series": "Reactions of Hf(CH3O)(MeCp)2(CH3), by its Hf–CH3, at models of a dielectric's sites", "what_changes": "the site", "about": "These values are gathered from the members' own records, and the series may have further members that aren't given here. A pair of members is compared in the methods that have both. The methods disagree on it if two put it in opposite orders, each by more than any stated margin, and it's otherwise too close to tell if one is within that margin. Signs are counted likewise. A percentage is null where the mean size is within the margin. Agreement between methods doesn't show that they're right.", "quantities": [{"quantity": "the reaction's enthalpy at 298 K, in kJ/mol", "methods_and_checks": ["Single points in def2-TZVPD in PySCF, on ωB97X-D3(BJ) structures (or in a few cases ωB97X-V's) that the learned potential OrbMol-v2 proposed, with harmonic thermal terms. Each is one reaction of free molecules in the gas, which was listed by rule, and the pair may react faster in another way. Against measurements on small molecules, ωB97M-V missed three of our five marks. Its reaction enthalpies are off by 7 kJ/mol on average (8%) in 27 cases with no transition metal, which passed, and by 20 (24%) in 14 with one, which missed. Its 16 rates of abstraction are off threefold on average, which passed. Its 12 other rates are off twentyfold, and their changes between like cases by 106%, which missed. The worst are its only two of transition metals: Ti(NMe2)4 with NH3 is ten million times too slow, for no known reason, and Fe(CO)4 with H2, which changes spin, 20,000 times too fast. Its 20 activation energies are off by 7 kJ/mol (42%), which missed. In that order CCSD(T), which lacks that Ti case, is off by 6%, 16%, elevenfold, eightfold and 21%. Four more cases have no calculated rate. Nearly all the rates are of silanes and germanes, and none is of Mo, W, Ru, Rh or Ir, nor of an exchange between centres, a silylation, an addition to an oxo or a transfer of O. The second reactant is a small molecule that stands for one site of a surface, and its other groups only cap the bonds that would go on into the solid. It's free in the gas, so it lacks the solid's stiffness, crowding and neighbouring sites, and a cap that bends round and binds can set a value or a trend. Each molecule is taken as a monomer, though some dimerise, as many of Al's do. No site's model was checked against a measurement on a surface. So a small difference between two sites may be chance."], "members": [{"member": "a carbosilane ring of two Si (a low-k SiOCH, as cyclo[CH2SiH2CH2SiH2]), at its Si–C: Hf(CH3O)(MeCp)2(CH3) + cyclo[CH2SiH2CH2SiH2] → Hf(CH2SiH2CH2SiH2CH3)(CH3O)(MeCp)2 (MeCp is methylcyclopentadienyl, C6H7)", "ωB97M-V": -111.2, "PW6B95-D3(BJ)": -108.1, "PBE0-D3(BJ)": -109.7, "r²SCAN-D4": -106.3}, {"member": "a hydride on nitride (silicon nitride, as SiH(NH2)3), at its Si–H: Hf(CH3O)(MeCp)2(CH3) + SiH(NH2)3 → HfH(CH3O)(MeCp)2 + Si(CH3)(NH2)3 (MeCp is methylcyclopentadienyl, C6H7)", "ωB97M-V": -25.8, "PW6B95-D3(BJ)": -22.8, "PBE0-D3(BJ)": -28.4, "r²SCAN-D4": -26.4}, {"member": "a lone silanol, in its smallest model (silica, as SiH3OH), at its H–OSiH3: Hf(CH3O)(MeCp)2(CH3) + SiH3OH → Hf(OSiH3)(CH3O)(MeCp)2 + CH4 (MeCp is methylcyclopentadienyl, C6H7)", "ωB97M-V": -179.5, "PW6B95-D3(BJ)": -182.7, "PBE0-D3(BJ)": -175.8, "r²SCAN-D4": -185.3}, {"member": "a pair of neighbouring silanols (silica, as HOSiH2OSiH2OH), at its H–OSiH2OSiH2OH: Hf(CH3O)(MeCp)2(CH3) + HOSiH2OSiH2OH → Hf(OSiH2OSiH2OH)(CH3O)(MeCp)2 + CH4 (MeCp is methylcyclopentadienyl, C6H7)", "ωB97M-V": -213.7, "PW6B95-D3(BJ)": -216.2, "PBE0-D3(BJ)": -211.4, "r²SCAN-D4": -218.6}, {"member": "a phenolic hydroxyl (an oxidised carbon mask, or a resist, as C6H5OH), at its H–OC6H5: Hf(CH3O)(MeCp)2(CH3) + C6H5OH → Hf(OC6H5)(CH3O)(MeCp)2 + CH4 (MeCp is methylcyclopentadienyl, C6H7)", "ωB97M-V": -177.0, "PW6B95-D3(BJ)": -178.9, "PBE0-D3(BJ)": -172.5, "r²SCAN-D4": -181.8}, {"member": "a silanol on nitride (silicon nitride, as Si(OH)(NH2)3), at its H–OSi(NH2)3: Hf(CH3O)(MeCp)2(CH3) + Si(OH)(NH2)3 → Hf(OSi(NH2)3)(CH3O)(MeCp)2 + CH4 (MeCp is methylcyclopentadienyl, C6H7)", "ωB97M-V": -185.1, "PW6B95-D3(BJ)": -188.4, "PBE0-D3(BJ)": -180.1, "r²SCAN-D4": -188.5}, {"member": "a silanone, which is an Si=O (silica, as Si(O)(OSiH3)2), at its Si–O: Hf(CH3O)(MeCp)2(CH3) + Si(O)(OSiH3)2 → Hf(OSi(CH3)(OSiH3)2)(CH3O)(MeCp)2 (MeCp is methylcyclopentadienyl, C6H7)", "ωB97M-V": -394.1, "PW6B95-D3(BJ)": -394.6, "PBE0-D3(BJ)": -394.6, "r²SCAN-D4": -388.1}, {"member": "a silazane ring of two Si (silicon nitride, as cyclo[NHSiH2NHSiH2]), at its H–cyclo[NSiH2NHSiH2]: Hf(CH3O)(MeCp)2(CH3) + cyclo[NHSiH2NHSiH2] → Hf(cyclo[NSiH2NHSiH2])(CH3O)(MeCp)2 + CH4 (MeCp is methylcyclopentadienyl, C6H7)", "note": "Its own record has doubts.", "ωB97M-V": -126.3, "PW6B95-D3(BJ)": -133.6, "PBE0-D3(BJ)": -126.8, "r²SCAN-D4": -127.3}, {"member": "a silazane ring of two Si (silicon nitride, as cyclo[NHSiH2NHSiH2]), at its Si–N: Hf(CH3O)(MeCp)2(CH3) + cyclo[NHSiH2NHSiH2] → Hf(NHSiH2NHSiH2CH3)(CH3O)(MeCp)2 (MeCp is methylcyclopentadienyl, C6H7)", "note": "Its own record has doubts.", "ωB97M-V": -141.4, "PW6B95-D3(BJ)": -138.0, "PBE0-D3(BJ)": -142.9, "r²SCAN-D4": -142.5}, {"member": "a siloxane ring of three Si (silica, as cyclo[OSiH2OSiH2OSiH2]), at its Si–O: Hf(CH3O)(MeCp)2(CH3) + cyclo[OSiH2OSiH2OSiH2] → Hf(OSiH2OSiH2OSiH2CH3)(CH3O)(MeCp)2 (MeCp is methylcyclopentadienyl, C6H7)", "note": "Its own record has doubts.", "ωB97M-V": -106.3, "PW6B95-D3(BJ)": -112.1, "PBE0-D3(BJ)": -108.0, "r²SCAN-D4": -105.7}, {"member": "a siloxane ring of two Si (silica, as cyclo[OSiH2OSiH2]), at its Si–O: Hf(CH3O)(MeCp)2(CH3) + cyclo[OSiH2OSiH2] → Hf(OSiH2OSiH2CH3)(CH3O)(MeCp)2 (MeCp is methylcyclopentadienyl, C6H7)", "ωB97M-V": -215.5, "PW6B95-D3(BJ)": -213.1, "PBE0-D3(BJ)": -215.1, "r²SCAN-D4": -217.6}, {"member": "a twofold Si, which is a silylene (silica, as SiH3OSiOSiH3): Hf(CH3O)(MeCp)2(CH3) + SiH3OSiOSiH3 → Hf(Si(CH3)(OSiH3)2)(CH3O)(MeCp)2 (MeCp is methylcyclopentadienyl, C6H7)", "note": "Its own record has doubts.", "ωB97M-V": -173.0, "PW6B95-D3(BJ)": -185.4, "PBE0-D3(BJ)": -200.4, "r²SCAN-D4": -193.4}, {"member": "an amino group (silicon nitride, as Si(NH2)4), at its H–NHSi(NH2)3: Hf(CH3O)(MeCp)2(CH3) + Si(NH2)4 → Hf(NHSi(NH2)3)(CH3O)(MeCp)2 + CH4 (MeCp is methylcyclopentadienyl, C6H7)", "ωB97M-V": -101.7, "PW6B95-D3(BJ)": -106.0, "PBE0-D3(BJ)": -99.8, "r²SCAN-D4": -103.3}, {"member": "an amino group (silicon nitride, as Si(NH2)4), at its Si–NH2: Hf(CH3O)(MeCp)2(CH3) + Si(NH2)4 → Hf(CH3O)(MeCp)2(NH2) + Si(CH3)(NH2)3 (MeCp is methylcyclopentadienyl, C6H7)", "note": "Its own record has doubts.", "ωB97M-V": -17.5, "PW6B95-D3(BJ)": -17.3, "PBE0-D3(BJ)": -18.8, "r²SCAN-D4": -21.5}, {"member": "an imide bridge (silicon nitride, as SiH3NHSiH3), at its H–N(SiH3)2: Hf(CH3O)(MeCp)2(CH3) + SiH3NHSiH3 → Hf(N(SiH3)2)(CH3O)(MeCp)2 + CH4 (MeCp is methylcyclopentadienyl, C6H7)", "ωB97M-V": -127.9, "PW6B95-D3(BJ)": -138.0, "PBE0-D3(BJ)": -126.5, "r²SCAN-D4": -127.1}, {"member": "boron's hydroxyl (silica, as B(OH)(OSiH3)2), at its H–OB(OSiH3)2: Hf(CH3O)(MeCp)2(CH3) + B(OH)(OSiH3)2 → Hf(OB(OSiH3)2)(CH3O)(MeCp)2 + CH4 (MeCp is methylcyclopentadienyl, C6H7)", "ωB97M-V": -182.0, "PW6B95-D3(BJ)": -184.1, "PBE0-D3(BJ)": -176.9, "r²SCAN-D4": -185.5}], "agreement": {"margin": 4.0, "all methods": {"on_each_member's_sign": {"agree": 16, "disagree": 0}, "on_each_pair's_order": {"agree": 105, "disagree": 3, "too_close_to_tell": 12}}, "PW6B95-D3(BJ) against ωB97M-V": {"on_each_member's_sign": {"agree": 16, "disagree": 0}, "on_each_pair's_order": {"agree": 108, "disagree": 0, "too_close_to_tell": 12}, "mean_difference": -2.58, "mean_absolute_difference_as_percent_of_the_mean_size": 2.6, "mean_absolute_difference_in_changes_between_members_as_percent_of_their_mean_size": 5.9}, "PBE0-D3(BJ) against ωB97M-V": {"on_each_member's_sign": {"agree": 16, "disagree": 0}, "on_each_pair's_order": {"agree": 110, "disagree": 3, "too_close_to_tell": 7}, "mean_difference": -0.606, "mean_absolute_difference_as_percent_of_the_mean_size": 2.5, "mean_absolute_difference_in_changes_between_members_as_percent_of_their_mean_size": 6.8}, "r²SCAN-D4 against ωB97M-V": {"on_each_member's_sign": {"agree": 16, "disagree": 0}, "on_each_pair's_order": {"agree": 106, "disagree": 3, "too_close_to_tell": 11}, "mean_difference": -2.56, "mean_absolute_difference_as_percent_of_the_mean_size": 2.6, "mean_absolute_difference_in_changes_between_members_as_percent_of_their_mean_size": 6.3}}}, {"quantity": "the enthalpy of the fastest path's highest saddle over the free reactants at 298 K, in kJ/mol", "methods_and_checks": ["Single points in def2-TZVPD in PySCF, on ωB97X-D3(BJ) structures (or in a few cases ωB97X-V's) that the learned potential OrbMol-v2 proposed, with harmonic thermal terms. Each is one reaction of free molecules in the gas, which was listed by rule, and the pair may react faster in another way. Against measurements on small molecules, ωB97M-V missed three of our five marks. Its reaction enthalpies are off by 7 kJ/mol on average (8%) in 27 cases with no transition metal, which passed, and by 20 (24%) in 14 with one, which missed. Its 16 rates of abstraction are off threefold on average, which passed. Its 12 other rates are off twentyfold, and their changes between like cases by 106%, which missed. The worst are its only two of transition metals: Ti(NMe2)4 with NH3 is ten million times too slow, for no known reason, and Fe(CO)4 with H2, which changes spin, 20,000 times too fast. Its 20 activation energies are off by 7 kJ/mol (42%), which missed. In that order CCSD(T), which lacks that Ti case, is off by 6%, 16%, elevenfold, eightfold and 21%. Four more cases have no calculated rate. Nearly all the rates are of silanes and germanes, and none is of Mo, W, Ru, Rh or Ir, nor of an exchange between centres, a silylation, an addition to an oxo or a transfer of O. The second reactant is a small molecule that stands for one site of a surface, and its other groups only cap the bonds that would go on into the solid. It's free in the gas, so it lacks the solid's stiffness, crowding and neighbouring sites, and a cap that bends round and binds can set a value or a trend. Each molecule is taken as a monomer, though some dimerise, as many of Al's do. No site's model was checked against a measurement on a surface. So a small difference between two sites may be chance."]}]}